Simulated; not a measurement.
{"subject": "Segregation of N to the Σ5 (001) twist boundary of Mo (bcc)", "series": ["Guests at the Σ5 (001) twist boundary of Mo (bcc), in which the guest changes", "N at the grain boundaries of Mo (bcc), in which the boundary changes", "N at the Σ5 (001) twist boundary of bcc metals, in which the host changes"], "method": "Plane-wave PAW r²SCAN, at a cutoff of 510 eV, with no spin–orbit coupling, zero-point energy or entropy. The periodic cell has 164 sites and one guest for every 0.99 nm² of the boundary, 10.0 Å from its images. Its size is fixed, and its second boundary, whose atoms are held, is 13.1 Å away. The learned potential PET-MAD proposed forms at the boundary from 76 starts. r²SCAN relaxed 7 of those forms, mostly the likeliest to be lowest. The perfect crystal, in a cell of 128 sites, was searched likewise. The starts had the guest both on sites and in holes, and an atom that it replaces goes to the perfect crystal. The boundary has more symmetry than the whole cell, so some of the forms that were relaxed may be near copies. Only the lowest of any that match is listed. A guest beside a vacancy wasn't tried, and a large one may lie lower there. Relaxations ran to 0.015 eV/Å, looser than the program's default, on 4 k-points with a Gaussian smearing of 0.25 eV. Each energy is a single point on 22 k-points, at a smearing of 0.15 eV, with a search for lower electronic states, extrapolated to no smearing. In those the program solves a few k-points and interpolates to the rest, which isn't its default, and the search's trials take a coarser mesh. The other cells' meshes are about as dense. The other methods are such single points on r²SCAN's lowest structures, scaled to their own volume of Mo: PBEsol (480 eV, lengths × 0.9932) and RPBE (480 eV, lengths × 1.008). Neighbours are an element's atoms up to 1.25 times as far as its nearest. A segregation energy is a form's energy less that of the guest's lowest form in the perfect crystal, so a negative one means that the boundary binds it. Whether the guest would dissolve or precipitate isn't tested.", "known_errors": "In our tests on 14 cases in metals, twice the area moved the lowest segregation energy by 0.04 eV on average (6% of the mean size, and at most 0.20 eV), and the change in the work of separation by 0.05 eV on average (5% of the mean size, and at most 0.39 eV). Harder searches on other potentials found a form over 0.05 eV lower, in the bulk or at the boundary, in none of 40 random cases, and on the faces in 1 of 40.", "lab_check": "This sort missed its lab check, of segregation energies in metals. Differences between guests' enthalpies in one metal were off by 0.43 eV, or 139% of their measured size. The median of three of our higher-energy boundaries stood for a polycrystal. Ours is the lowest site's energy at 0 K, while a measurement is made hot, and averages over many sites.", "clean_boundary": {"method": "r²SCAN", "crystal": "bcc", "sigma": 5, "disorientation_deg": 36.87, "energy_J_m2": 2.285, "excess_volume_A": 0.18, "work_of_separation_J_m2": 4.71, "roomiest_hole_radius_A": 2.09, "roomiest_hole_radius_in_the_bulk_A": 1.76, "repeat_in_coincidence_cells": 1, "found_by": "A search of 1,030 trials on interatomic potentials, ranked by the learned PET-MAD, varied the grains' slide, the boundary's number of atoms and its repeat, at the crystal's composition. r²SCAN relaxed the lowest candidates, and this is the lowest of those that ended soundly, or the simplest that ties with it. Another form lies within 3% of its energy."}, "in_the_perfect_crystal": [{"form": "interstitial", "r²SCAN": {"nearest_site_of_the_clean_cell_A": 1.58, "guest_to_neighbours_A": {"Mo": [1.93, 1.93, 2.19, 2.19, 2.19, 2.19]}, "guest_Voronoi_volume_A3": 9.2, "largest_move_of_the_host_A": 0.35, "guest_Bader_charge_e": -1.54}}, {"form": "in place of Mo", "r²SCAN": {"site_without_the_guest": {"neighbours": "14 Mo at a mean 2.91 Å", "Voronoi_volume_A3": 15.6}, "guest_off_that_site_A": 1.37, "guest_to_neighbours_A": {"Mo": [2.03, 2.12, 2.12, 2.12, 2.12]}, "guest_Voronoi_volume_A3": 12.8, "largest_move_of_the_host_A": 0.25, "guest_Bader_charge_e": -1.41, "above_the_lowest_eV": 1.05}}], "at_the_boundary": [{"form": "interstitial, 0.3 Å from the plane", "r²SCAN": {"nearest_site_of_the_clean_cell_A": 1.84, "guest_to_neighbours_A": {"Mo": [2.1, 2.1, 2.21, 2.22, 2.22, 2.33, 2.33]}, "guest_Voronoi_volume_A3": 10.0, "largest_move_of_the_host_A": 0.29, "guest_Bader_charge_e": -1.5, "segregation_energy_eV": -2.7}}, {"form": "interstitial, 1.6 Å from the plane", "r²SCAN": {"nearest_site_of_the_clean_cell_A": 1.64, "guest_to_neighbours_A": {"Mo": [2.04, 2.07, 2.07, 2.12, 2.18, 2.25]}, "guest_Voronoi_volume_A3": 9.9, "largest_move_of_the_host_A": 0.48, "guest_Bader_charge_e": -1.51, "segregation_energy_eV": -2.1}}, {"form": "interstitial, 2.0 Å from the plane", "r²SCAN": {"nearest_site_of_the_clean_cell_A": 1.78, "guest_to_neighbours_A": {"Mo": [2.06, 2.06, 2.11, 2.11, 2.12, 2.12]}, "guest_Voronoi_volume_A3": 9.4, "largest_move_of_the_host_A": 0.41, "guest_Bader_charge_e": -1.54, "segregation_energy_eV": -2.01}}, {"form": "interstitial, 1.9 Å from the plane", "r²SCAN": {"nearest_site_of_the_clean_cell_A": 1.49, "guest_to_neighbours_A": {"Mo": [2.01, 2.05, 2.05, 2.13, 2.21, 2.36]}, "guest_Voronoi_volume_A3": 10.0, "largest_move_of_the_host_A": 0.68, "guest_Bader_charge_e": -1.52, "segregation_energy_eV": -1.87}}], "lowest_form": {"segregation_energy_eV": {"r²SCAN": -2.7, "PBEsol": -2.6, "RPBE": -2.43}, "agreement": "The methods agree on the sign. In r²SCAN, PBEsol and RPBE the boundary binds the guest. They span 0.27 eV, or 10% of the largest."}, "cohesion": {"method": "The cell is parted at the weakest cut that was found for the clean boundary (others may be as weak) by 13 Å of vacuum, with a dipole correction, and relaxed. The change in the work of separation is the guest's energy on the faces less that in its lowest form at the boundary (Rice and Wang's measure), so a positive one strengthens it and a negative one embrittles it. This is ideal brittle parting, with no plasticity, and it matters only as far as the guest gathers there. r²SCAN relaxed 5 of the potential's forms on the faces. Places that would also send a loosely bound Mo atom of the face to the perfect crystal aren't counted.", "lab_check": "This sort passed its lab check, of the sign of a guest's effect on cohesion in metals. Most of those measurements are loose, and the size of the change is unchecked.", "doubts": ["Some of these results are doubtful; see the notes after them."], "with_the_guest_in_its_lowest_form_on_or_just_under_either_face": {"form": "added, 0.6 Å beyond the outermost plane of a face", "r²SCAN": {"guest_to_neighbours_A": {"Mo": [2.14, 2.14, 2.15, 2.15, 2.17]}, "largest_move_of_the_host_A": 0.21, "guest_Bader_charge_e": -1.44, "change_in_work_function_eV": -0.2, "segregation_energy_eV": -2.99}, "change_in_work_of_separation_eV_per_guest": {"r²SCAN": -0.29, "PBEsol": -0.48, "RPBE": -0.5}, "at_this_coverage": {"r²SCAN": {"J_m2": -0.05, "percent_of_the_clean_work": -1.0}}, "agreement": "The methods agree on the sign. In r²SCAN, PBEsol and RPBE it lowers the work of separation of the boundary. They span 0.21 eV, or 42% of the largest."}, "with_the_guest_left_where_that_cut_finds_it": {"form": "added, 0.9 Å beneath the outermost plane of a face, though open to the vacuum", "r²SCAN": {"guest_to_neighbours_A": {"Mo": [2.09, 2.11, 2.14, 2.16, 2.36]}, "largest_move_of_the_host_A": 0.49, "guest_Bader_charge_e": -1.43, "change_in_work_function_eV": -0.05, "segregation_energy_eV": -2.78}, "change_in_work_of_separation_eV_per_guest": {"r²SCAN": -0.08, "PBEsol": -0.12, "RPBE": -0.2}, "at_this_coverage": {"r²SCAN": {"J_m2": -0.01, "percent_of_the_clean_work": -0.3}}, "agreement": "The methods agree on the sign. In r²SCAN, PBEsol and RPBE it lowers the work of this parting, which isn't the easiest. They span 0.12 eV, or 60% of the largest."}, "notes_on_the_results": {"doubts": ["The host's moves on the faces count from a stored cell, which moves by up to 0.5 Å with no guest."]}}, "structure": {"about": "The lowest form at the boundary, relaxed in r²SCAN, in Å, from the guest outwards. The boundary is normal to z.", "cell": [[9.964, 0.0, 0.0], [0.0, 9.964, 0.0], [-1.984, 1.984, 26.197]], "atoms": "N 0.00 0.00 0.00; Mo 1.75 -1.09 0.41; Mo -1.75 1.09 0.42; Mo 0.37 1.39 -1.68; Mo -0.37 -1.40 -1.68; Mo 0.00 0.00 2.22; Mo -1.22 -1.88 0.65; Mo 1.22 1.88 0.65; Mo 1.53 -0.50 -3.20; Mo -1.53 0.50 -3.20; Mo 3.32 0.65 -1.47; Mo -3.31 -0.65 -1.47; Mo -1.05 2.91 2.21; Mo 1.06 -2.91 2.21; Mo -0.56 3.76 -0.14; Mo 0.56 -3.77 -0.13; Mo -3.14 -0.84 2.01; Mo 3.14 0.84 2.00; Mo -2.49 2.51 -1.69; Mo 2.49 -2.51 -1.69; Mo -1.03 -1.99 3.66; Mo 1.04 1.99 3.67; Mo 2.00 -0.99 3.70; Mo -1.99 0.99 3.71; Mo -4.45 1.25 -0.14; Mo 4.46 -1.25 -0.15; Mo -2.49 -2.48 -3.16; Mo 2.49 2.48 -3.16; Mo 0.49 -3.52 -3.13; Mo -0.49 3.52 -3.13; Mo -1.67 -4.29 -1.44; Mo 1.67 4.29 -1.45; Mo -3.71 -3.04 0.66; Mo 3.71 3.04 0.66; Mo -1.83 -4.12 1.99; Mo 1.84 4.12 1.99; Mo -3.95 2.10 2.21; Mo -0.50 -1.50 -4.73; Mo 3.96 -2.10 2.20; Mo 0.49 1.50 -4.74; Mo 0.00 0.00 5.27; Mo -3.42 4.05 0.27; Mo 3.42 -4.05 0.27; Mo -4.50 1.45 -3.13; Mo 4.50 -1.46 -3.13; Mo -3.49 -0.51 -4.69; Mo 3.49 0.51 -4.70; Mo 2.49 -2.50 -4.75; Mo -2.50 2.50 -4.75; Mo 4.59 3.55 -1.66; Mo -4.59 -3.56 -1.65; Mo -3.00 -0.99 5.22; Mo 3.00 0.99 5.22; Mo 1.00 -2.99 5.26; Mo -0.99 2.98 5.27; Mo 3.95 2.98 3.67; Mo -3.94 -2.99 3.68; Mo 0.00 4.98 3.69; Mo -4.98 0.00 3.69; Mo -3.00 4.01 3.69; Mo 3.00 -4.01 3.69; Mo -3.47 4.49 -3.15; Mo 3.47 -4.49 -3.16; Mo 1.50 -0.50 -6.30; Mo -1.50 0.50 -6.31; Mo 1.50 4.47 -4.68; Mo -1.50 -4.47 -4.68; Mo 1.98 3.98 5.22; Mo -1.98 -3.99 5.22; Mo -3.98 2.00 5.27; Mo 3.99 -2.01 5.27; Mo -1.00 -1.99 6.81; Mo 1.00 1.99 6.82; Mo 1.99 -1.00 6.83; Mo -1.99 0.99 6.84; Mo 0.50 -3.49 -6.28; Mo 2.49 2.49 -6.29; Mo -0.50 3.49 -6.29; Mo -2.49 -2.49 -6.29; Mo -4.98 4.98 2.21; Mo 4.49 3.49 -4.72; Mo -4.49 -3.49 -4.73; Mo -4.48 1.49 -6.28; Mo 4.48 -1.50 -6.29; Mo -0.50 -1.49 -7.85; Mo 0.50 1.49 -7.89; Mo 0.01 -0.01 8.43; Mo 3.98 2.99 6.82; Mo 0.00 4.98 6.82; Mo -4.98 -0.01 6.82; Mo -3.98 -2.99 6.82; Mo -2.99 3.99 6.82; Mo 3.00 -3.99 6.83; Mo -3.49 4.49 -6.29; Mo 3.48 -4.48 -6.29; Mo -3.49 -0.50 -7.84; Mo 3.49 0.50 -7.85; Mo 2.49 -2.48 -7.89; Mo -2.49 2.50 -7.89; Mo -4.98 4.98 5.27; Mo -2.99 -1.00 8.37; Mo 2.99 1.00 8.38; Mo 1.00 -3.00 8.38; Mo -1.00 2.99 8.42; Mo -1.49 -4.48 -7.84; Mo 2.00 3.98 8.37; Mo -1.99 -3.98 8.38; Mo -3.98 1.99 8.38; Mo 3.98 -2.00 8.42; Mo 1.49 -0.50 -9.43; Mo -1.49 0.54 -9.44; Mo 1.50 -5.48 -7.83; Mo 4.48 3.49 -7.85; Mo 2.47 2.50 -9.42; Mo 0.52 -3.49 -9.42; Mo -0.50 3.45 -9.43; Mo -2.51 -2.49 -9.42; Mo -1.00 -1.98 9.95; Mo 0.96 1.98 9.97; Mo 2.00 -1.00 9.96; Mo -1.95 1.00 9.97; Mo 5.48 -3.50 -7.89; Mo 4.48 -1.53 -9.43; Mo -4.97 4.98 8.43; Mo 3.49 -4.45 -9.44; Mo 5.50 1.49 -9.42; Mo -0.61 -1.56 -10.91; Mo 0.01 4.96 9.96; Mo -4.97 -0.03 9.96; Mo -2.98 3.98 9.96; Mo 3.99 3.01 9.95; Mo 3.03 -3.99 9.97; Mo -4.02 -3.00 9.97; Mo 0.65 1.34 -11.11; Mo -3.49 -0.50 -10.89; Mo -3.49 -5.48 -9.43; Mo 3.59 0.57 -10.91; Mo 2.34 -2.34 -11.10; Mo 0.16 -0.16 11.64; Mo -2.65 2.64 -11.10; Mo -2.99 -1.00 11.42; Mo -1.39 -4.42 -10.91; Mo 0.94 -3.10 11.44; Mo 3.06 1.10 11.44; Mo -1.14 3.14 11.64; Mo -1.92 -3.89 11.44; Mo 4.38 3.42 -10.91; Mo 2.00 3.98 11.42; Mo 1.49 -5.48 -10.89; Mo -4.05 1.88 11.44; Mo 3.84 -1.85 11.64; Mo -1.56 0.75 -12.44; Mo -0.44 3.24 -12.44; Mo 5.63 -3.64 -11.11; Mo -1.74 0.93 12.98; Mo 0.75 2.05 12.98; Mo -2.57 -2.07 -12.83; Mo 4.54 -1.74 -12.44; Mo 2.41 2.91 -12.83; Mo 0.57 -3.91 -12.83; Mo -4.83 4.82 11.64; Mo 3.42 -4.24 -12.44; Mo -4.23 -2.94 12.98; Mo 5.55 1.08 -12.83; Mo 3.24 5.91 12.98"}, "run_times": ["relaxations with the learned potential PET-MAD, which propose the guest's sites, 3 runs (128 to 164 atoms): 62 to 530 s each on 16 vCPUs (AMD EPYC).", "r²SCAN relaxation, 3 runs (128 to 129 atoms): 151 to 304 s each on 8 vCPUs (AMD EPYC).", "r²SCAN single point, with a search for lower electronic states, in the DFT code, 10 runs (128 to 165 atoms): 35 to 88 s each on one H200.", "PBEsol stresses of the perfect crystal, for its lattice, in the DFT code (1 atoms): 5 s on 16 vCPUs (AMD EPYC).", "PBEsol single point, with a search for lower electronic states, in the DFT code, 2 runs (128 to 129 atoms): 269 to 284 s each on 16 vCPUs (AMD EPYC).", "RPBE stresses of the perfect crystal, for its lattice, in the DFT code (1 atoms): 4 s on 16 vCPUs (AMD EPYC).", "RPBE single point, with a search for lower electronic states, in the DFT code, 2 runs (128 to 129 atoms): 164 to 181 s each on 16 vCPUs (AMD EPYC).", "r²SCAN relaxation, 16 runs (163 to 165 atoms): 370 to 2,283 s each on 16 vCPUs (AMD EPYC, Intel Xeon).", "r²SCAN single point, with a search for lower electronic states, in the DFT code (164 atoms): 1,510 s on 16 vCPUs (AMD EPYC).", "PBEsol single point, with a search for lower electronic states, in the DFT code, 3 runs (164 to 165 atoms): 29 to 47 s each on one H200.", "RPBE single point, with a search for lower electronic states, in the DFT code, 3 runs (164 to 165 atoms): 34 to 47 s each on one H200.", "r²SCAN relaxation (164 atoms): 42 s on one H200.", "r²SCAN relaxation, 5 runs (164 to 165 atoms): 27 to 36 s each on one H100.", "r²SCAN single point, with a search for lower electronic states, in the DFT code, 2 runs (165 atoms): 1,786 to 4,630 s each on 32 vCPUs (AMD EPYC, Intel Xeon).", "PBEsol single point, with a search for lower electronic states, in the DFT code, 2 runs (165 atoms): 634 to 1,587 s each on 32 vCPUs (AMD EPYC, AMD EPYC 9755).", "RPBE single point, with a search for lower electronic states, in the DFT code, 2 runs (165 atoms): 744 to 1,696 s each on 32 vCPUs (AMD EPYC, AMD EPYC 9755)."]}